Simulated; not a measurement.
{"subject": "Segregation of N to the Σ3 (112)[1-10] symmetric tilt boundary of Cu (fcc)", "series": ["Guests at the Σ3 (112)[1-10] symmetric tilt boundary of Cu (fcc), in which the guest changes", "N at the grain boundaries of Cu (fcc), in which the boundary changes", "N at the Σ3 (112)[1-10] symmetric tilt boundary of fcc metals, in which the host changes"], "method": "Plane-wave PAW r²SCAN, at a cutoff of 510 eV, with no spin–orbit coupling, zero-point energy or entropy. The periodic cell has 232 sites and one guest for every 0.63 nm² of the boundary, 8.0 Å from its images. Its size is fixed, and its second boundary, whose atoms are held, is 21.3 Å away. The learned potential PET-MAD proposed forms at the boundary from 68 starts. r²SCAN relaxed 7 of those forms, mostly the likeliest to be lowest. The perfect crystal, in a cell of 108 sites, was searched likewise. The starts had the guest both on sites and in holes, and an atom that it replaces goes to the perfect crystal. A guest beside a vacancy wasn't tried, and a large one may lie lower there. Relaxations ran to 0.015 eV/Å, looser than the program's default, on 6 k-points with a Gaussian smearing of 0.25 eV. Each energy is a single point on 21 k-points, at a smearing of 0.15 eV, with a search for lower electronic states, extrapolated to no smearing. In those the program solves a few k-points and interpolates to the rest, which isn't its default, and the search's trials take a coarser mesh. The other cells' meshes are about as dense. The other methods are such single points on r²SCAN's lowest structures, scaled to their own volume of Cu: PBEsol (480 eV, lengths × 0.9964) and RPBE (480 eV, lengths × 1.0269). Neighbours are an element's atoms up to 1.25 times as far as its nearest. A segregation energy is a form's energy less that of the guest's lowest form in the perfect crystal, so a negative one means that the boundary binds it. Whether the guest would dissolve or precipitate isn't tested.", "known_errors": "In our tests on 14 cases in metals, twice the area moved the lowest segregation energy by 0.04 eV on average (6% of the mean size, and at most 0.20 eV), and the change in the work of separation by 0.05 eV on average (5% of the mean size, and at most 0.39 eV). Harder searches on other potentials found a form over 0.05 eV lower, in the bulk or at the boundary, in none of 40 random cases, and on the faces in 1 of 40.", "lab_check": "This sort missed its lab check, of segregation energies in metals. Differences between guests' enthalpies in one metal were off by 0.43 eV, or 139% of their measured size. The median of three of our higher-energy boundaries stood for a polycrystal. Ours is the lowest site's energy at 0 K, while a measurement is made hot, and averages over many sites.", "clean_boundary": {"method": "r²SCAN", "crystal": "fcc", "sigma": 3, "disorientation_deg": 60.0, "energy_J_m2": 0.657, "excess_volume_A": 0.1, "work_of_separation_J_m2": 2.94, "roomiest_hole_radius_A": 1.91, "roomiest_hole_radius_in_the_bulk_A": 1.79, "repeat_in_coincidence_cells": 1, "found_by": "A search of 1,000 trials on interatomic potentials, ranked by the learned PET-MAD, varied the grains' slide, the boundary's number of atoms and its repeat, at the crystal's composition. r²SCAN relaxed the lowest candidates, and this is the lowest of those that ended soundly, or the simplest that ties with it."}, "in_the_perfect_crystal": [{"form": "interstitial", "r²SCAN": {"nearest_site_of_the_clean_cell_A": 1.79, "guest_to_neighbours_A": {"Cu": [1.91, 1.91, 1.91, 1.91, 1.91, 1.91]}, "guest_Voronoi_volume_A3": 7.0, "largest_move_of_the_host_A": 0.13, "guest_Bader_charge_e": -1.26}}, {"form": "off its site, with one Cu site left empty 1.6 Å away", "r²SCAN": {"site_without_the_guest": {"neighbours": "12 Cu at a mean 2.53 Å", "Voronoi_volume_A3": 11.4}, "guest_off_that_site_A": 1.63, "guest_to_neighbours_A": {"Cu": [1.88, 1.89, 1.89, 1.89, 1.98]}, "guest_Voronoi_volume_A3": 9.6, "largest_move_of_the_host_A": 0.1, "guest_Bader_charge_e": -1.16, "above_the_lowest_eV": 0.8}}], "at_the_boundary": [{"form": "interstitial, on the plane", "such_places_per_nm2": 6.39, "r²SCAN": {"nearest_site_of_the_clean_cell_A": 1.73, "guest_to_neighbours_A": {"Cu": [1.95, 1.95, 1.96, 1.96, 1.96, 1.96]}, "guest_Voronoi_volume_A3": 7.8, "largest_move_of_the_host_A": 0.35, "guest_Bader_charge_e": -1.22, "segregation_energy_eV": -0.39}}, {"form": "interstitial, 0.2 Å from the plane", "such_places_per_nm2": 6.39, "r²SCAN": {"nearest_site_of_the_clean_cell_A": 1.66, "guest_to_neighbours_A": {"Cu": [1.92, 1.92, 1.93, 1.93, 1.96, 2.1]}, "guest_Voronoi_volume_A3": 7.9, "largest_move_of_the_host_A": 0.35, "guest_Bader_charge_e": -1.22, "segregation_energy_eV": -0.37}}, {"form": "interstitial, 1.2 Å from the plane", "such_places_per_nm2": 6.39, "r²SCAN": {"nearest_site_of_the_clean_cell_A": 1.82, "guest_to_neighbours_A": {"Cu": [1.98, 1.98, 1.99, 1.99, 2.0, 2.01, 2.34]}, "guest_Voronoi_volume_A3": 7.4, "largest_move_of_the_host_A": 0.19, "guest_Bader_charge_e": -1.24, "segregation_energy_eV": -0.37}}, {"form": "interstitial, 0.5 Å from the plane", "such_places_per_nm2": 6.39, "r²SCAN": {"nearest_site_of_the_clean_cell_A": 1.39, "guest_to_neighbours_A": {"Cu": [1.9, 1.9, 1.9, 1.92, 1.93]}, "guest_Voronoi_volume_A3": 8.7, "largest_move_of_the_host_A": 0.52, "guest_Bader_charge_e": -1.15, "segregation_energy_eV": -0.29}}, {"form": "interstitial, 2.5 Å from the plane", "such_places_per_nm2": 6.39, "r²SCAN": {"nearest_site_of_the_clean_cell_A": 1.76, "guest_to_neighbours_A": {"Cu": [1.91, 1.91, 1.91, 1.91, 1.96, 2.04]}, "guest_Voronoi_volume_A3": 7.5, "largest_move_of_the_host_A": 0.25, "guest_Bader_charge_e": -1.25, "segregation_energy_eV": -0.28}}, {"form": "interstitial, 2.4 Å from the plane", "such_places_per_nm2": 6.39, "r²SCAN": {"nearest_site_of_the_clean_cell_A": 1.65, "guest_to_neighbours_A": {"Cu": [1.91, 1.91, 1.93, 1.93, 1.95, 1.95]}, "guest_Voronoi_volume_A3": 7.3, "largest_move_of_the_host_A": 0.27, "guest_Bader_charge_e": -1.25, "segregation_energy_eV": -0.27}}], "lowest_form": {"segregation_energy_eV": {"r²SCAN": -0.39, "PBEsol": -0.37, "RPBE": -0.3}, "agreement": "The methods agree on the sign. In r²SCAN, PBEsol and RPBE the boundary binds the guest. They span 0.09 eV, or 23% of the largest."}, "cohesion": {"method": "The cell is parted at the weakest cut that was found for the clean boundary (others may be as weak) by 13 Å of vacuum, with a dipole correction, and relaxed. The change in the work of separation is the guest's energy on the faces less that in its lowest form at the boundary (Rice and Wang's measure), so a positive one strengthens it and a negative one embrittles it. This is ideal brittle parting, with no plasticity, and it matters only as far as the guest gathers there. r²SCAN relaxed 3 of the potential's forms on the faces.", "lab_check": "This sort passed its lab check, of the sign of a guest's effect on cohesion in metals. Most of those measurements are loose, and the size of the change is unchecked.", "with_the_guest_in_its_lowest_form_on_or_just_under_either_face": {"form": "added, in the outermost plane of a face", "r²SCAN": {"guest_to_neighbours_A": {"Cu": [1.87, 1.87, 1.92, 1.92, 2.26]}, "largest_move_of_the_host_A": 0.17, "guest_Bader_charge_e": -1.16, "change_in_work_function_eV": 0.13, "segregation_energy_eV": -1.2}, "change_in_work_of_separation_eV_per_guest": {"r²SCAN": -0.81, "PBEsol": -0.86, "RPBE": -0.75}, "at_this_coverage": {"r²SCAN": {"J_m2": -0.21, "percent_of_the_clean_work": -7.0}}, "agreement": "The methods agree on the sign. In r²SCAN, PBEsol and RPBE it lowers the work of separation of the boundary. They span 0.11 eV, or 13% of the largest."}, "with_the_guest_left_where_that_cut_finds_it": "the same form"}, "structure": {"about": "The lowest form at the boundary, relaxed in r²SCAN, in Å, from the guest outwards. The boundary is normal to z.", "cell": [[5.057, 6.193, 0.0], [-5.057, 6.193, 0.0], [0.0, 0.0, 42.538]], "atoms": "N 0.00 0.00 0.00; Cu -1.31 0.52 1.35; Cu 1.32 0.52 1.34; Cu 0.00 1.17 -1.57; Cu -1.33 -1.01 -1.03; Cu 1.33 -1.01 -1.03; Cu 0.00 -1.68 1.01; Cu -1.28 2.71 0.00; Cu 1.28 2.71 0.00; Cu -2.55 -1.61 1.00; Cu 2.55 -1.61 1.00; Cu -2.56 1.13 -1.56; Cu 2.56 1.13 -1.55; Cu 0.00 -0.96 -3.15; Cu 0.00 2.48 2.24; Cu 0.00 0.38 3.62; Cu -1.27 -1.69 3.08; Cu 1.27 -1.69 3.08; Cu 1.27 -3.54 0.01; Cu -1.27 -3.54 0.01; Cu -3.80 0.50 1.24; Cu 3.80 0.50 1.24; Cu -3.81 -0.98 -0.99; Cu 3.81 -0.98 -0.99; Cu 1.27 -3.04 -2.40; Cu -1.27 -3.04 -2.40; Cu -2.54 -0.95 -3.14; Cu 2.54 -0.95 -3.14; Cu -1.27 1.12 -3.79; Cu 1.27 1.12 -3.79; Cu -1.26 3.17 -2.40; Cu 1.27 3.17 -2.40; Cu -2.54 2.46 2.23; Cu 2.54 2.46 2.23; Cu 0.00 -3.74 2.23; Cu -2.54 0.38 3.58; Cu 2.54 0.38 3.58; Cu 0.00 4.60 0.99; Cu -1.27 2.41 4.42; Cu 1.27 2.41 4.42; Cu 0.00 -5.08 -1.52; Cu 0.00 -1.72 5.20; Cu -3.79 1.11 -3.80; Cu 0.00 -3.02 -4.58; Cu 3.80 1.11 -3.80; Cu -1.26 -0.94 -5.30; Cu 1.27 -0.94 -5.30; Cu 0.00 3.18 -4.57; Cu -1.26 4.51 3.07; Cu 1.26 4.51 3.07; Cu -1.26 -3.79 4.43; Cu 1.26 -3.79 4.43; Cu -1.27 0.33 5.83; Cu 1.27 0.34 5.83; Cu -2.53 -1.72 5.19; Cu 2.53 -1.72 5.19; Cu -2.53 -3.01 -4.59; Cu 2.53 -3.01 -4.59; Cu 0.01 1.12 -5.99; Cu 0.00 5.25 -3.13; Cu -3.79 -0.95 -5.30; Cu 3.80 -0.95 -5.30; Cu -2.53 1.12 -6.00; Cu 2.54 1.12 -6.00; Cu 0.00 -5.81 3.58; Cu 0.00 4.47 5.18; Cu -3.79 0.33 5.82; Cu 3.80 0.33 5.82; Cu 0.00 2.38 6.60; Cu -2.52 2.38 6.60; Cu 2.53 2.38 6.60; Cu -1.26 -3.01 -6.76; Cu 1.27 -3.01 -6.76; Cu 0.01 -0.95 -7.47; Cu -1.26 3.18 -6.75; Cu 1.27 3.18 -6.75; Cu 0.00 -3.81 6.61; Cu -1.26 -1.75 7.34; Cu 1.27 -1.75 7.34; Cu 0.01 -5.08 -6.00; Cu -2.52 -0.95 -7.47; Cu 2.54 -0.95 -7.47; Cu 0.01 0.31 8.03; Cu -1.26 1.12 -8.19; Cu 1.27 1.12 -8.19; Cu -2.52 0.31 8.03; Cu 2.54 0.31 8.03; Cu -1.26 4.44 7.34; Cu 1.27 4.44 7.34; Cu -3.79 1.12 -8.19; Cu 3.80 1.12 -8.19; Cu 0.01 5.24 -7.48; Cu -1.26 2.36 8.78; Cu 1.27 2.36 8.78; Cu 0.01 -3.01 -8.94; Cu 0.01 3.18 -8.94; Cu -1.26 -3.83 8.78; Cu 1.27 -3.83 8.78; Cu 0.01 -1.77 9.51; Cu -2.52 -3.01 -8.94; Cu 2.54 -3.01 -8.94; Cu -1.26 -0.95 -9.65; Cu 1.27 -0.95 -9.65; Cu 0.01 -5.88 8.03; Cu -2.52 -1.77 9.51; Cu 2.54 -1.77 9.51; Cu -1.26 0.29 10.22; Cu 1.27 0.29 10.22; Cu -3.78 -0.95 -9.65; Cu 3.80 -0.95 -9.65; Cu 0.01 1.12 -10.38; Cu 0.01 4.42 9.51; Cu -2.52 1.12 -10.38; Cu 2.54 1.12 -10.38; Cu -3.78 0.29 10.22; Cu 3.80 0.29 10.22; Cu 0.01 2.34 10.96; Cu -2.52 2.34 10.96; Cu 2.54 2.34 10.96; Cu 0.01 -5.07 -10.38; Cu -1.26 -3.01 -11.13; Cu 1.28 -3.01 -11.13; Cu 0.01 -3.85 10.96; Cu -1.25 3.18 -11.13; Cu 1.27 3.18 -11.13; Cu 0.01 -0.95 -11.82; Cu -1.25 -1.79 11.69; Cu 1.27 -1.79 11.69; Cu -2.52 -0.95 -11.83; Cu 2.54 -0.95 -11.83; Cu 0.01 0.26 12.40; Cu -1.25 4.40 11.69; Cu 1.27 4.40 11.69; Cu -2.52 0.26 12.40; Cu 2.54 0.27 12.40; Cu -1.25 1.12 -12.56; Cu 1.28 1.12 -12.56; Cu 0.01 5.25 -11.83; Cu -3.78 1.12 -12.56; Cu 3.80 1.12 -12.56; Cu -1.25 2.32 13.15; Cu 1.28 2.32 13.15; Cu 0.01 -3.01 -13.33; Cu 0.01 3.18 -13.34; Cu 0.01 -5.93 12.40; Cu -1.25 -3.87 13.15; Cu 1.27 -3.87 13.15; Cu -2.52 -3.01 -13.34; Cu 2.54 -3.01 -13.34; Cu 0.01 -1.82 13.86; Cu -1.25 -0.95 -13.98; Cu 1.28 -0.95 -13.98; Cu -2.52 -1.82 13.86; Cu 2.54 -1.82 13.86; Cu -3.78 -0.95 -13.98; Cu 3.81 -0.95 -13.98; Cu 0.01 4.38 13.86; Cu -1.25 0.24 14.57; Cu 1.28 0.24 14.57; Cu 0.02 1.12 -14.74; Cu -2.51 1.12 -14.74; Cu 2.54 1.12 -14.74; Cu -3.78 0.24 14.57; Cu 3.81 0.24 14.57; Cu 0.01 2.30 15.35; Cu 0.02 -5.07 -14.74; Cu -2.51 2.30 15.35; Cu 2.54 2.30 15.35; Cu 0.01 -3.89 15.35; Cu -1.25 -3.03 -15.57; Cu 1.28 -3.03 -15.57; Cu -1.25 3.16 -15.58; Cu 1.28 3.16 -15.58; Cu 0.02 -0.96 -16.11; Cu -1.25 -1.84 16.03; Cu 1.28 -1.84 16.03; Cu -2.51 -0.96 -16.11; Cu 2.55 -0.96 -16.11; Cu -1.25 4.35 16.03; Cu 1.28 4.35 16.03; Cu 0.02 0.22 16.74; Cu -2.51 0.22 16.74; Cu 2.54 0.22 16.74; Cu 0.02 5.23 -16.11; Cu -1.24 1.09 -16.92; Cu 1.28 1.09 -16.92; Cu -3.77 1.09 -16.92; Cu 3.81 1.09 -16.92; Cu -1.25 2.27 17.57; Cu 1.28 2.27 17.57; Cu 0.02 -5.97 16.74; Cu -1.25 -3.92 17.57; Cu 1.28 -3.92 17.57; Cu 0.02 3.07 -17.89; Cu 0.02 -3.13 -17.89; Cu -1.25 -1.04 -18.17; Cu 1.28 -1.04 -18.17; Cu 0.02 -1.87 18.19; Cu -2.51 3.06 -17.89; Cu 2.55 3.07 -17.89; Cu -2.51 -1.87 18.19; Cu 2.55 -1.87 18.19; Cu -3.77 -1.04 -18.17; Cu 3.81 -1.04 -18.17; Cu 0.02 4.32 18.19; Cu -1.25 0.20 18.89; Cu 1.28 0.20 18.89; Cu 0.02 0.91 -19.10; Cu -3.78 0.20 18.89; Cu 3.81 0.20 18.89; Cu -2.51 0.91 -19.10; Cu 2.55 0.91 -19.10; Cu 0.02 -5.29 -19.10; Cu 0.02 2.21 19.86; Cu -2.51 2.21 19.86; Cu 2.55 2.21 19.86; Cu 0.02 -1.35 -20.20; Cu 0.02 -3.98 19.86; Cu -2.51 -1.36 -20.20; Cu 2.55 -1.36 -20.20; Cu -1.25 -1.85 20.30; Cu 1.28 -1.85 20.30; Cu -1.25 2.73 -20.25; Cu 1.28 2.73 -20.25; Cu -1.25 -3.46 -20.25; Cu 1.28 -3.46 -20.25; Cu 0.02 4.84 -20.20; Cu -1.25 4.34 20.30; Cu 1.28 4.34 20.30; Cu -1.25 0.51 -21.26; Cu 1.28 0.51 -21.26; Cu -3.78 0.51 -21.26; Cu 3.81 0.51 -21.26"}, "run_times": ["relaxations with the learned potential PET-MAD, which propose the guest's sites, 3 runs (108 to 232 atoms): 190 to 571 s each on 16 vCPUs (AMD EPYC).", "r²SCAN relaxation, 3 runs (108 to 109 atoms): 95 to 154 s each on 8 vCPUs (AMD EPYC).", "r²SCAN single point, with a search for lower electronic states, in the DFT code, 10 runs (108 to 233 atoms): 36 to 190 s each on one H200.", "r²SCAN single point, with a search for lower electronic states, in the DFT code, 2 runs (108 to 109 atoms): 411 to 414 s each on 16 vCPUs (AMD EPYC).", "PBEsol stresses of the perfect crystal, for its lattice, in the DFT code (1 atoms): 4 s on 16 vCPUs (AMD EPYC).", "PBEsol single point, with a search for lower electronic states, in the DFT code, 6 runs (108 to 233 atoms): 22 to 77 s each on one H200.", "RPBE stresses of the perfect crystal, for its lattice, in the DFT code (1 atoms): 5 s on 16 vCPUs (AMD EPYC).", "RPBE single point, with a search for lower electronic states, in the DFT code, 5 runs (109 to 233 atoms): 30 to 81 s each on one H200.", "RPBE single point, with a search for lower electronic states, in the DFT code (108 atoms): 30 s on one H100.", "r²SCAN relaxation, 8 runs (232 to 233 atoms): 19 to 38 s each on one H200.", "r²SCAN relaxation, 8 runs (232 to 233 atoms): 254 to 488 s each on 32 vCPUs (AMD EPYC, Intel Xeon)."]}